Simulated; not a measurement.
{"property": "how strain changes a point defect's energies", "host": "bixbyite Y2O3", "formula": "Y2O3", "defect": "Ni on a site of Y", "symbol": "Ni_Y", "method": "Plane-wave PAW DFT, in a supercell of 160 sites with one k-point away from Γ, Gaussian smearing of 0.01 eV and no symmetry, at 0 K and without vibrations, dispersion or spin–orbit coupling. Each charge starts from its own lowest site, structure and spin, which a search of many sites, rebonded shapes and random moves had found in r²SCAN and HSE06, without strain. HSE06 relaxed the atoms to 0.005 eV/Å without strain, and to 0.01 at each strain of the series. DD-r²SCAN, r²SCAN and HSEsol each moved the atoms again, without strain. Each method has its own lattice and elastic constants, and its cutoff's middle is 510 eV in HSE06, 570 eV in DD-r²SCAN, 570 eV in r²SCAN and 570 eV in HSEsol. DD-r²SCAN is a dielectric-dependent global hybrid on r²SCAN, whose 26.7% of exact exchange is the inverse of r²SCAN's optical permittivity. Each relaxed cell was searched for lower electronic states, with an open shell's net spin held. A strained one starts from the unstrained structure and magnetic order, so another form may come lower under strain. Dipoles come from the stress less the perfect supercell's, averaged over the defect's own symmetry. Charged formation energies have Kumagai and Oba's correction, with r²SCAN's static permittivity and its slope in the strain. Their dipoles take the band edge's own slope, in place of the program's estimated offset.", "known_error": "Against measurements, and as a share of their mean size, HSE06 missed the volumes of 12 dopants in Si, Ge, GaAs and diamond by 20% on average, the pressure shifts of 16 levels in Si, Ge, GaAs and InP by 19%, and the traceless dipoles of 6 defects in Si and diamond by 26%, with every clear sign right. Most of those levels' shifts are largely the band's own. No other host was checked, and so no oxide or nitride.", "definitions": "Strain and stress are positive in tension. The conventional cell's a lies along x and its b in the plane of x and y, and tensors are listed as xx, yy, zz, yz, xz and xy. The elastic dipole is minus the formation energy's slope in the strain, with the atoms' chemical potentials fixed. The relaxation volume is that energy's slope in the pressure, where 1 Å³ is 6.24 meV/GPa. It's the crystal's change of volume at a fixed number of sites. An atom's listed neighbours are only its nearest, and may leave out bonds that are over about a tenth longer. A charged defect's values depend on where its electrons go, and have the Fermi level tied to the valence band's top unless they name the conduction band. Where a strain splits either edge, dipoles and slopes take its mean, while the series takes the highest valence state and the lowest conduction one. Under biaxial strain the crystal is a film on the named plane with a free face, and under uniaxial stress a bar along the named direction with free sides, both by linear elasticity. Slopes are for the printed orientation under each equivalent plane or direction. The series takes at each sign the one that lowers the energy most, as if the defect could turn. Each charge is oriented and turned by itself, so the difference of two charges' printed slopes needn't be a level's. The values hold only for the printed form and its copies under the host's symmetry. Any form on an unlike site or along an unlike bond wasn't strained, though it can lie close in energy and have slopes of the other sign.", "notes": ["By the search it can also take the charge -3, -2 and +2, at which it wasn't strained.", "All the methods share a supercell and k-point that needn't have the host's symmetry. Where an unpaired electron has nearly equal orbitals to choose from, that can pick one or turn the dipole.", "DD-r²SCAN has no value for the charge +1, since its spin was shared out differently."], "host_crystal": {"space_group": "Ia-3", "a_b_c_Å": {"HSE06": [10.587, 10.587, 10.587], "DD-r²SCAN": [10.566, 10.566, 10.566], "r²SCAN": [10.609, 10.609, 10.609], "HSEsol": [10.511, 10.511, 10.511]}, "volume_per_atom_Å3": {"HSE06": 14.83, "DD-r²SCAN": 14.75, "r²SCAN": 14.93, "HSEsol": 14.52}, "bulk_modulus_GPa": {"HSE06": 149, "DD-r²SCAN": 156, "r²SCAN": 149, "HSEsol": 157}, "elastic_constants_in_HSE06_GPa": {"C11": 226, "C12": 110, "C44": 76}, "band_gap_eV": {"HSE06": 5.69, "DD-r²SCAN": 6.87, "r²SCAN": 4.67, "HSEsol": 5.64}, "gap_under_pressure_meV_per_GPa": {"HSE06": 28.9, "DD-r²SCAN": 29.2, "r²SCAN": 27.2, "HSEsol": 27.0}, "dipole_to_add_per_unit_charge_for_the_conduction_band_in_HSE06_eV": [4.3, 4.3, 4.3, 0.0, 0.0, 0.0]}, "states": [{"charge": 1, "net_spin_μB": 0, "structure_in_HSE06": {"point_group_within_0.1_Å": "-3", "in_words": "One Ni has 6 O at 1.97 Å, and lies on a site of Y, which in the perfect crystal has 6 neighbours at a mean 2.28 Å. The host's other largest moves are O by 0.33 Å, O by 0.33 Å, O by 0.33 Å and O by 0.33 Å.", "nearest_atoms_Å": ["Ni 0.00 0.00 0.00", "O -1.25 1.29 -0.81", "O -0.81 -1.25 -1.29", "O 1.29 0.81 -1.25", "O 0.81 1.25 1.29", "O 1.25 -1.29 0.81", "O -1.29 -0.81 1.25"]}, "Bader_charges_and_volumes_in_HSE06": "Ni +1.58 e and 7.7 Å³; the perfect host's O -1.49 e and 16.2 Å³; the perfect host's Y +2.23 e and 12.8 Å³", "elastic_dipole_eV": {"HSE06": [-17.8, -17.8, -17.8, 1.3, -1.3, -1.3], "r²SCAN": [-17.4, -17.4, -17.4, 1.0, -1.0, -1.0], "HSEsol": [-18.9, -18.9, -18.9, 1.2, -1.2, -1.2]}, "relaxation_volume_Å3": {"HSE06": -19.2, "r²SCAN": -18.7, "HSEsol": -19.2}, "relaxation_volume_with_the_Fermi_level_at_the_conduction_band_Å3": {"HSE06": -14.5, "r²SCAN": -14.3, "HSEsol": -14.9}, "slopes_of_the_formation_energy": {"meV_per_%_of_biaxial_strain": {"(0 0 1), (0 1 0), (1 0 0)": {"HSE06": 182, "r²SCAN": 173, "HSEsol": 187}}, "meV_per_%_of_strain_under_uniaxial_stress": {"[1 1 0], [1 0 1], [0 1 -1]": {"HSE06": 89, "r²SCAN": 82, "HSEsol": 89}, "[1 -1 0], [1 0 -1], [0 1 1]": {"HSE06": 57, "r²SCAN": 57, "HSEsol": 61}}}}, {"charge": 0, "net_spin_μB": 1, "structure_in_HSE06": {"point_group_within_0.04_Å": "-1", "in_words": "One Ni has 4 O at 2.00 Å and 2 O at 2.32 Å, and lies on a site of Y, which in the perfect crystal has 6 neighbours at a mean 2.28 Å. The host's other largest moves are O by 0.30 Å and O by 0.30 Å. The largest moments, in μB, are 1.09 on Ni.", "nearest_atoms_Å": ["Ni 0.00 0.00 0.00", "O -1.23 1.32 -0.85", "O -0.84 -1.27 -1.29", "O 1.23 -1.32 0.85", "O 0.84 1.27 1.29", "O -1.52 -1.04 1.42", "O 1.52 1.04 -1.42"]}, "Bader_charges_and_volumes_in_HSE06": "Ni +1.49 e and 9.1 Å³", "elastic_dipole_eV": {"HSE06": [-14.5, -10.7, -11.4, 0.1, -4.4, 0.5], "DD-r²SCAN": [-15.1, -11.4, -12.1, 0.2, -4.2, 0.5], "r²SCAN": [-14.6, -11.2, -11.8, 0.2, -3.8, 0.5], "HSEsol": [-15.7, -12.1, -12.7, 0.2, -4.2, 0.6]}, "relaxation_volume_Å3": {"HSE06": -13.2, "DD-r²SCAN": -13.2, "r²SCAN": -13.5, "HSEsol": -13.7}, "slopes_of_the_formation_energy": {"meV_per_%_of_biaxial_strain": {"(0 0 1)": {"HSE06": 141, "DD-r²SCAN": 145, "r²SCAN": 139, "HSEsol": 149}, "(0 1 0)": {"HSE06": 155, "DD-r²SCAN": 157, "r²SCAN": 151, "HSEsol": 162}, "(1 0 0)": {"HSE06": 79, "DD-r²SCAN": 85, "r²SCAN": 84, "HSEsol": 89}}, "meV_per_%_of_strain_under_uniaxial_stress": {"[1 1 0]": {"HSE06": 51, "DD-r²SCAN": 53, "r²SCAN": 50, "HSEsol": 53}, "[1 -1 0]": {"HSE06": 63, "DD-r²SCAN": 64, "r²SCAN": 62, "HSEsol": 67}, "[1 0 -1]": {"HSE06": 10, "DD-r²SCAN": 13, "r²SCAN": 15, "HSEsol": 15}, "[1 0 1]": {"HSE06": 114, "DD-r²SCAN": 114, "r²SCAN": 106, "HSEsol": 116}, "[0 1 -1]": {"HSE06": 33, "DD-r²SCAN": 37, "r²SCAN": 36, "HSEsol": 38}, "[0 1 1]": {"HSE06": 30, "DD-r²SCAN": 32, "r²SCAN": 31, "HSEsol": 33}}}}, {"charge": -1, "net_spin_μB": 2, "structure_in_HSE06": {"point_group_within_0.04_Å": "-3", "in_words": "One Ni has 6 O at 2.23 Å, and lies on a site of Y, which in the perfect crystal has 6 neighbours at a mean 2.28 Å. The largest moments, in μB, are 1.75 on Ni.", "nearest_atoms_Å": ["Ni 0.00 0.00 0.00", "O -1.36 1.46 -1.00", "O -1.00 -1.37 -1.46", "O 1.37 -1.46 1.00", "O 1.00 1.36 1.46", "O 1.46 1.00 -1.37", "O -1.46 -1.00 1.36"]}, "Bader_charges_and_volumes_in_HSE06": "Ni +1.33 e and 10.9 Å³", "elastic_dipole_eV": {"HSE06": [-6.3, -6.3, -6.3, 1.4, -1.4, -1.4], "DD-r²SCAN": [-7.0, -7.0, -7.0, 1.5, -1.5, -1.5], "r²SCAN": [-6.9, -6.9, -6.9, 1.4, -1.4, -1.4], "HSEsol": [-7.1, -7.1, -7.1, 1.5, -1.5, -1.5]}, "relaxation_volume_Å3": {"HSE06": -6.7, "DD-r²SCAN": -7.2, "r²SCAN": -7.5, "HSEsol": -7.3}, "relaxation_volume_with_the_Fermi_level_at_the_conduction_band_Å3": {"HSE06": -11.4, "DD-r²SCAN": -11.9, "r²SCAN": -11.8, "HSEsol": -11.6}, "slopes_of_the_formation_energy": {"meV_per_%_of_biaxial_strain": {"(0 0 1), (0 1 0), (1 0 0)": {"HSE06": 64, "DD-r²SCAN": 70, "r²SCAN": 69, "HSEsol": 71}}, "meV_per_%_of_strain_under_uniaxial_stress": {"[1 1 0], [1 0 1], [0 1 -1]": {"HSE06": 43, "DD-r²SCAN": 46, "r²SCAN": 45, "HSEsol": 46}, "[1 -1 0], [1 0 -1], [0 1 1]": {"HSE06": 9, "DD-r²SCAN": 11, "r²SCAN": 11, "HSEsol": 11}}}}], "levels": [{"transition": "(+1/0)", "above_the_valence_band_eV": {"HSE06": 1.08, "r²SCAN": 0.94, "HSEsol": 1.28}, "growth_of_its_distance_from_the_valence_band_meV_per_GPa": {"HSE06": 37, "r²SCAN": 33, "HSEsol": 34}, "growth_of_its_distance_from_the_conduction_band_meV_per_GPa": {"HSE06": -9, "r²SCAN": -5, "HSEsol": -7}}, {"transition": "(0/-1)", "above_the_valence_band_eV": {"HSE06": 1.37, "DD-r²SCAN": 1.75, "r²SCAN": 1.17, "HSEsol": 1.58}, "growth_of_its_distance_from_the_valence_band_meV_per_GPa": {"HSE06": 40, "DD-r²SCAN": 38, "r²SCAN": 38, "HSEsol": 40}, "growth_of_its_distance_from_the_conduction_band_meV_per_GPa": {"HSE06": -11, "DD-r²SCAN": -8, "r²SCAN": -10, "HSEsol": -13}}], "agreement_of_the_methods": "Each of the defect's volumes and slopes has 3 to 4 methods. Of the 24 that aren't close to zero, they agree on every sign, and their range is a median 8% of the largest size. They agree on the order of the charges' volumes.", "series_in_HSE06": {"hydrostatic_pressure": {"volume_change_%": [-1.5, 0.0, 1.5], "pressure_GPa": [2.31, 0.0, -2.16], "band_gap_eV": [5.75, 5.685, 5.621], "charge_+1": {"change_in_formation_energy_meV": [-274, 0, 258], "the_same_at_the_conduction_band_meV": [-209, 0, 193], "mean_distance_from_Ni_to_its_6_nearest_O_Å": [1.96, 1.971, 1.983]}, "charge_0": {"change_in_formation_energy_meV": [-191, 0, 175], "mean_distance_from_Ni_to_its_4_nearest_O_Å": [1.986, 1.997, 2.006]}, "charge_-1": {"change_in_formation_energy_meV": [-99, 0, 90], "mean_distance_from_Ni_to_its_6_nearest_O_Å": [2.217, 2.234, 2.251]}, "(+1/0)_above_the_valence_band_eV": [1.164, 1.081, 0.999], "(0/-1)_above_the_valence_band_eV": [1.461, 1.369, 1.283]}, "biaxial_strain_on_(0 0 1)_unless_another_is_named": {"strain_%": [-2.0, -1.0, 0.0, 1.0, 2.0], "stress_GPa": [-4.82, -2.34, 0.0, 2.22, 4.31], "volume_change_per_unit_strain": 1.02, "band_gap_eV": [5.732, 5.714, 5.685, 5.617, 5.537], "rise_of_the_valence_top_beyond_its_mean_slope_meV": [33, 13, 0, 23, 56], "charge_+1": {"change_in_formation_energy_meV": [-347, -172, 0, 199, 399], "the_same_at_the_conduction_band_meV": [-301, -144, 0, 130, 251], "mean_distance_from_Ni_to_its_6_nearest_O_Å": [1.957, 1.964, 1.971, 1.979, 1.987]}, "charge_0": {"plane": ["(0 1 0)", "(0 1 0)", null, "(1 0 0)", "(1 0 0)"], "change_in_formation_energy_meV": [-326, -159, 0, 69, 118], "mean_distance_from_Ni_to_its_4_nearest_O_Å": [1.977, 1.985, 1.997, 1.995, 1.993]}, "charge_-1": {"change_in_formation_energy_meV": [-187, -84, 0, 35, 44], "mean_distance_from_Ni_to_its_6_nearest_O_Å": [2.212, 2.222, 2.234, 2.246, 2.261]}, "(+1/0)_above_the_valence_band_eV": [1.103, 1.094, 1.081, 0.952, 0.8], "(0/-1)_above_the_valence_band_eV": [1.508, 1.444, 1.369, 1.335, 1.295]}, "uniaxial_stress_along_[1 1 0]_unless_another_is_named": {"strain_%": [-1.0, 0.0, 1.0], "stress_GPa": [-1.86, 0.0, 1.8], "volume_change_per_unit_strain": 0.41, "band_gap_eV": [5.696, 5.685, 5.658], "rise_of_the_valence_top_beyond_its_mean_slope_meV": [5, 0, 8], "charge_+1": {"direction": ["[1 1 0]", null, "[1 -1 0]"], "change_in_formation_energy_meV": [-85, 0, 62], "the_same_at_the_conduction_band_meV": [-74, 0, 35], "mean_distance_from_Ni_to_its_6_nearest_O_Å": [1.968, 1.971, 1.975]}, "charge_0": {"direction": ["[1 0 1]", null, "[1 0 -1]"], "change_in_formation_energy_meV": [-116, 0, 6], "mean_distance_from_Ni_to_its_4_nearest_O_Å": [1.987, 1.997, 1.996]}, "charge_-1": {"direction": ["[1 1 0]", null, "[1 -1 0]"], "change_in_formation_energy_meV": [-52, 0, -2], "mean_distance_from_Ni_to_its_6_nearest_O_Å": [2.23, 2.234, 2.239]}, "(+1/0)_above_the_valence_band_eV": [1.049, 1.081, 1.025], "(0/-1)_above_the_valence_band_eV": [1.434, 1.369, 1.36]}}, "run_times": ["HSE06 relaxation and search for lower states of the perfect supercell, in the DFT code (160 atoms): 39 s on one H200.", "HSE06 relaxation and search for lower states, in the DFT code, 3 runs (160 atoms): 48 to 109 s each on one H100.", "HSE06 relaxations and searches for lower states under strain of the perfect supercell, in the DFT code, 6 runs (160 atoms): 63 to 134 s each on one H200.", "HSE06 relaxations and searches for lower states under strain, in the DFT code, 3 runs (160 atoms): 246 to 498 s each on one H100.", "HSE06 relaxations and searches for lower states under strain of the perfect supercell, in the DFT code, 2 runs (160 atoms): 72 to 123 s each on one H100.", "DD-r²SCAN relaxation and search for lower states of the perfect supercell, in the DFT code (160 atoms): 51 s on one H200.", "DD-r²SCAN relaxation and search for lower states, in the DFT code, 3 runs (160 atoms): 63 to 146 s each on one H100.", "r²SCAN relaxation and search for lower states of the perfect supercell, in the DFT code (160 atoms): 117 s on 16 vCPUs (AMD EPYC).", "r²SCAN relaxation and search for lower states, in the DFT code, 3 runs (160 atoms): 279 to 1,112 s each on 16 vCPUs (AMD EPYC, Intel Xeon).", "HSEsol relaxation and search for lower states of the perfect supercell, in the DFT code (160 atoms): 76 s on one H100.", "HSEsol relaxation and search for lower states, in the DFT code, 3 runs (160 atoms): 80 to 107 s each on one H100."]}